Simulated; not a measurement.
{"property": "local vibrational modes of a defect", "host": "silicon", "formula": "Si", "defect": "Zn on a site of Si paired with an interstitial O", "symbol": "Zn_Si–O_i", "charge": "0", "space_group_of_the_host": "Fd-3m", "series": ["Local modes of an interstitial O paired with another defect, in silicon", "Local modes of Zn_Si–O_i in silicon, by charge", "Local modes of Zn_Si–O_i(0) across hosts"], "method": "Every value is calculated by DFT, and not measured, in the plane-wave PAW program VASP 6.6.1, and is in the meta-GGA r²SCAN unless it's under another method's name. The cell has 216 sites, on the lattice of r²SCAN in our DFT code, with one mean-value k-point, a cutoff of 500 eV and the PAW files O_GW_new, Si and Zn_GW. Each run began with a rough one in PBEsol. The form and spin that it starts from were the lowest at this charge in HSE06, in a search of many sites, shapes and spins in our DFT code, on an earlier build, in which this charge is stable for some Fermi levels. That leaves out states whose carrier spreads into the host's bands. Such a search misses a lower form in about 4% of cases. r²SCAN relaxed that start, and moved the light atom (O#1) by ±0.02 Å along three axes. The other force constants began as the perfect supercell's in r²SCAN, with guessed springs for new bonds. Those that a local mode needs were then calculated, by further moves along it, until at least 95% of it lay along calculated moves. That analysis is by our own code. To compare methods, r²SCAN, the screened hybrid HSE06 and the GGAs PBEsol and RPBE were each set to relax the defect in a cell of 64 sites with one k-point, and to move it there along the highest of those modes, up to three (only the highest of a degenerate set), allowing for a small change in their shape. All keep that one lattice. Each method's own would change its values. There is no dispersion term, spin–orbit coupling, temperature or zero-point expansion of the lattice.", "lab_check": "For modes of heavier atoms, r²SCAN passed a check against 45 measured lines in semiconductors, with none in an oxide. It found no mode for one. Its harmonic values of the rest were 2.0% off on average and 9% at worst, and its changes between defects in one host were 8% off, with the right sign in 269 of the 270 that were over 3%. HSE06 was about 2% off, and PBEsol and RPBE 3 to 4% too low. Over both H and heavier atoms, 45 isotope shifts were 4.6% off. Most of the measured lines were read in abstracts, reviews and tables, and no mode in a gap of the host's bands was among them.", "known_error": "In four defects in silicon, a 2×2×2 k-mesh changed the local modes in this cell by at most 1.3%. But it changed the two of H beside Pt by 6% and 25%, and H beside Ag didn't converge on it, so a defect with a deep level and a soft bond can be much further off. Harder PAW files at 950 eV changed 115 defects' modes by 0.5% on average and 7% at most. Moving every atom changed three defects' by at most 0.2%. A mode near a band's edge can count as local in one cell and not in another, and one can be missed if it's weakly localised, above all in a gap, or if it lies mostly on a displaced neighbour. Under 1,000 cm⁻¹ HSE06's values, which come from its forces, are now and then rough. ", "definitions": "A local mode here lies outside the perfect crystal's phonon bands (over 1% above their top, or in a gap and 2.5% clear of them), and has at least 30% of its kinetic energy on the light atoms and their neighbours. The defect's other atoms may have modes of their own, which are given apart, and only where they were calculated and lie over 2% above the bands. The point group is that of the atoms within about 3 Å of the defect, to 0.05 Å. Modes that it makes degenerate are given as one, at their mean, since the cell's shape and its k-points can split them, and can lower the point group too. Wavenumbers are harmonic unless they're called anharmonic, and are for each element's commonest isotope. Whether a mode shows in infrared absorption or Raman scattering isn't calculated. A light atom's force constants and own wavenumbers are with every other atom held, along its three principal axes, and aren't lines of a spectrum. Its quartiles are those of the wavenumbers among which its kinetic energy along that axis is shared once all atoms move. Inside the host's bands these are rough, since they rest mostly on the perfect crystal's force constants, and are no sharp lines. A small v is a vacancy.", "structure_in_r²SCAN": {"shape": "One Zn lies 0.81 Å from a 4-fold site of Si, with 1 O at 2.04 Å and 2 Si at 2.27 Å. One O lies between the sites, with 2 Si at 1.73 Å and 1 Zn at 2.04 Å. Those two atoms are 2.04 Å apart.", "point_group": "C2v", "atoms_Å": {"O#1": "0.000 0.000 0.000", "Si#2": "-1.194 1.188 0.383", "Si#3": "1.188 -1.194 0.383", "Zn#4": "-0.001 -0.004 -2.041"}, "largest_force_left_eV/Å": 0.01}, "electrons_in_r²SCAN": {"net_spin_μB": 0, "least_gap_within_one_spin_at_the_k_point_eV": 1.09, "energies_of_other_net_spins_above_it_unrelaxed_with_64_sites_and_one_k_point_eV": {"2 μB": 1.23}}, "top_of_the_host's_phonon_bands_in_r²SCAN": "519 cm⁻¹, from the force constants of a perfect cell of 216 sites.", "local_modes": [{"r²SCAN_wavenumber_cm⁻¹": 755, "degeneracy": 1, "lies": "45% above the host's phonon bands", "shares_of_its_kinetic_energy": {"O#1": 0.78, "Si#2": 0.1, "Si#3": 0.1}, "moves_for_a_longest_of_1": {"O#1": "-0.71 0.71 0.00", "Si#2": "0.19 -0.19 -0.08", "Si#3": "0.19 -0.19 0.08"}, "changes_of_bonds_with_those_moves": {"O#1–Si#3": 1.25, "O#1–Si#2": -1.25}, "direction_of_O#1's_move": "0° from a ⟨110⟩ direction", "isotopes_in_r²SCAN": [{"change": "¹⁸O in place of ¹⁶O at O#1", "wavenumber_cm⁻¹": 721, "shift_cm⁻¹": -33.5}], "by_method_with_64_sites_and_one_k_point_cm⁻¹": {"r²SCAN": 754, "HSE06": 765, "PBEsol": 741, "RPBE": 727}, "methods'_range_as_%_of_their_mean": 5.0}], "light_atoms_in_r²SCAN": [{"atom": "O#1", "neighbours_Å": {"Si#3": 1.727, "Si#2": 1.727, "Zn#4": 2.041}, "principal_axes": [{"axis": "-0.71 0.71 0.00", "force_constant_eV/Å²": 26.9, "own_wavenumber_cm⁻¹": 676, "quartiles_cm⁻¹": [750, 750, 750]}, {"axis": "-0.01 -0.01 1.00", "force_constant_eV/Å²": 8.93, "own_wavenumber_cm⁻¹": 390, "quartiles_cm⁻¹": [370, 390, 430]}, {"axis": "0.71 0.71 0.01", "force_constant_eV/Å²": 2.94, "own_wavenumber_cm⁻¹": 223, "quartiles_cm⁻¹": [170, 230, 250]}]}], "bonds_by_method_with_64_sites_and_one_k_point_Å": {"mean from O#1 to Si#3 and Si#2": {"r²SCAN": 1.725, "HSE06": 1.722, "PBEsol": 1.732, "RPBE": 1.739}}, "host_crystal": {"primitive_cell_Å": ["0.0000 2.7221 -2.7221", "-2.7221 -2.7221 0.0000", "0.0000 2.7221 2.7221"], "supercell_matrices": {"216 sites": [[-3, -6, -3], [-3, 0, 3], [-3, 0, -3]], "64 sites": [[-2, -4, -2], [-2, 0, 2], [-2, 0, -2]]}}, "run_times": ["r²SCAN relaxation, force constants and local modes, in VASP, in the main cell (217 atoms): 2,142 s on 32 vCPUs (AMD EPYC).", "r²SCAN relaxation and displacements, in VASP, in the small cell (65 atoms): 414 s on 16 vCPUs (AMD EPYC).", "HSE06 relaxation and displacements, in VASP, in the small cell (65 atoms): 377 s on 16 vCPUs (Intel Xeon).", "PBEsol relaxation and displacements, in VASP, in the small cell (65 atoms): 149 s on 16 vCPUs (AMD EPYC).", "RPBE relaxation and displacements, in VASP, in the small cell (65 atoms): 184 s on 16 vCPUs (AMD EPYC).", "r²SCAN single point at another spin, in VASP, in the small cell (65 atoms): 80 s on 16 vCPUs (AMD EPYC)."]}